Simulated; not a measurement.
{"formula": "Ra2MgTeO6", "space_group": "Fm-3m", "property": "orbital make-up of the electronic states", "method": {"name": "r²SCAN, with Löwdin's projections of the states", "program": "our DFT code", "known_error": "In our tests on 61 crystals, our DFT code and VASP agreed within 0.05 eV on a centre and 1 point on a share nine times in ten, but another choice of orbitals often changes a share by 10 to 60% of itself, and typically moves a centre by 0.1 eV, or by 0.3 for an early metal's d and 0.7 for a metal's p."}, "notes": ["Our DFT code projects the states on free atoms' orbitals, made orthogonal by Löwdin's method, and our own script averages over energy, so counts and shares are approximate.", "A shell's centre is the mean energy of the middle 80% of its filled states, over all its element's atoms, and its marks are the means around their 10% and 90% points. Its count includes its share of the bonds, so a formally empty shell has one too.", "What a shell has below the lowest energy that is counted, as in the 2s bands of N, O and F, is left out, so its count can be short.", "Energies are from the valence-band top, and states are counted down to −12 eV, or −17 for Te 5s. A shell may have gaps between its marks, so its centre is a mean and needn't be a level. Weight in a distant band can pull a mark far out, and the centre too.", "The shares of the highest filled and the lowest empty state are means over any states that are degenerate with them. Those within 0.3 eV can differ, since a flatter band nearby can outweigh that state.", "The empty d shell of Ra is projected on for the shares, and not for the counts.", "The d shell of Ra is wide enough to take in part of the neighbours' states, so its weight in the filled states can be too high.", "These states are calculated without spin–orbit coupling, which would split Te 5p.", "The remaining notes are on the crystal's structure and ground state.", "Nearly all the compounds of Ra from which the hull is built are copies of like elements' compounds, so a missing competing phase is likelier than usual.", "The gap in r²SCAN is typically 20 to 30% too narrow, by our tests."], "caution": "Some of these results are doubtful; see the notes after them.", "structure": {"cell": {"a": 8.277}, "sites": [["Ra", "8c", 0.25, 0.25, 0.25], ["Mg", "4a", 0, 0, 0], ["Te", "4b", 0.5, 0.5, 0.5], ["O", "24e", 0.264, 0, 0]], "relaxed_in": "r²SCAN", "starting_structure": "a guess, made by putting other elements into another crystal's structure, with its cell estimated from like compounds, by learned potentials and a fit to DFT's volumes"}, "values": {"filled_shells": {"Te 5s": {"electrons_per_atom": 0.7, "centre_eV": -9.21, "lower_mark_eV": -9.4, "upper_mark_eV": -8.4}, "Te 5p": {"electrons_per_atom": 1.3, "centre_eV": -4.92, "lower_mark_eV": -6.0, "upper_mark_eV": -4.1}, "O 2p": {"electrons_per_atom": 5.3, "centre_eV": -1.77, "lower_mark_eV": -5.6, "upper_mark_eV": -0.3}}, "shares_within_0.3_eV_of_the_valence_band_top_percent": {"O 2p": 96, "Ra 6d": 1, "the rest": 3}, "shares_within_0.3_eV_of_the_conduction_band_bottom_percent": {"O 2p": 30, "Te 5s": 27, "the rest": 43}, "shares_of_the_highest_filled_state_percent": {"O 2p": 99, "the rest": 1}, "shares_of_the_lowest_empty_state_percent": {"O 2p": 27, "Te 5s": 27, "the rest": 47}}, "ground_state": {"method": "r²SCAN", "program": "our DFT code", "energy_above_hull_meV_per_atom": 0, "magnetic_order": "none"}, "notes_on_the_results": {"notes": ["The rest of the states lies in shells that aren't named, such as most elements' outer s, or in no orbital, as between the atoms. At the conduction-band bottom it is so large that the named shells are a poor description. Most metals' empty p shells aren't projected on, so their neighbours' counts and shares take in part of that weight."]}, "run_times": {"this_property": ["Our DFT code, r²SCAN single point with density of states, 2 runs (10 atoms, 6×6×6 k-mesh, 12×12×12 k-mesh for the density of states): 5 to 8 s each on 16 vCPUs.", "Of these, the runs added for the analysis of the shells (methods run: r²SCAN) used 2.1 vCPU-minutes.", "Of these, the runs added for the analysis of the band edges (methods run: r²SCAN) used 80 vCPU-seconds.", "A calculation may also rest on runs that weren't added for it."]}}